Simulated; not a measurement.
{"formula": "Nb12Sn3Bi", "space_group": "Pmmm", "property": "plasma frequency and Fermi velocity", "method": {"name": "r²SCAN", "program": "The DFT code and BoltzTraP2 26.3.1", "known_error": "In our tests on 28 metals, its plasma frequencies missed the measured ones by 13% in the median and were mostly too high, most of all in the magnets Fe and FeSn, at 1.7 and 2.6 times the measured."}, "notes": ["BoltzTraP2 interpolated the bands from 2047 irreducible k-points. The sums over the Fermi surface are at 300 K, without spin–orbit coupling. The plasma frequency is Drude's, unscreened. All electrons are taken to have one mean free path λ, which isn't calculated. Correlations that make electrons heavier are left out."], "structure": {"cell": {"a": 5.344, "b": 5.299, "c": 10.621}, "sites": [["Nb", "2m", 0, 0.2561, 0], ["Nb", "2n", 0, 0.2471, 0.5], ["Nb", "2s", 0.5, 0, 0.1265], ["Nb", "2s", 0.5, 0, 0.3713], ["Nb", "4x", 0.2491, 0.5, 0.2466], ["Sn", "1f", 0.5, 0.5, 0], ["Sn", "2q", 0, 0, 0.2496], ["Bi", "1h", 0.5, 0.5, 0.5]], "relaxed_in": "r²SCAN", "starting_structure": "a guess, made by putting other elements into another crystal's structure, and relaxing or resizing it with learned potentials"}, "values": {"plasma_frequency_eV": 2.79, "rms_fermi_velocity_1e5_m_per_s": 2.06, "resistivity_times_mean_free_path_1e-16_ohm_m2": 14.9, "lowest_plasma_frequency_eV": 2.71, "highest_plasma_frequency_eV": 2.84, "resistivity_times_mean_free_path_along_best_axis_1e-16_ohm_m2": 14.4, "resistivity_times_mean_free_path_along_worst_axis_1e-16_ohm_m2": 15.3}, "ground_state": {"method": "r²SCAN", "program": "dft", "energy_above_hull_meV_per_atom": 0, "magnetic_order": "none"}, "notes_on_the_results": {"notes": ["The plasma frequency is 2.84 eV along b, 2.82 along c and 2.71 along a, with a root mean square of 2.79. On their own k-mesh, these sums have 1.31 states per eV and atom at the Fermi level.", "The resistivity times λ is 14.4 × 10⁻¹⁶ Ω m² along b, 14.9 along a and 15.3 along c, with a harmonic mean of 14.9."]}, "run_times": {"this_property": ["r²SCAN single point with band energies, 11 runs (16 atoms, 144 k-points): from 19 s (bands at 50 k-points) to 78 s (bands at 682 k-points) on 16 vCPUs, summing to 9.7 min.", "BoltzTraP2, band interpolation and Boltzmann transport, 5 runs (16 atoms, 17 bands): from 3 s (50 irreducible k-points) to 25 s (2,047 irreducible k-points) on 4 vCPUs (AMD EPYC), summing to 42 s.", "Together these used 2.6 vCPU-hours."]}}